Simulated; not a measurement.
{"material": "P-4m2 Ga₂AsP(100) [zincblende (110)] on Fm-3m AgBr(100)", "family": "junctions of semiconductors and insulators", "design": {"substrate": "AgBr", "film": "Ga2AsP", "fit": 1}, "method": "One abrupt interface between two stoichiometric slabs in vacuum, at 0 K, with the film strained to the substrate. Indices are on the axes of each space group's standard setting. Each crystal was relaxed beforehand in r²SCAN+rVV10 in VASP. The learned potential PET-MAD ranked its faces and endings, and with D3 chose the arrangement, and but for magnetic metals and some other magnets set the film's thinning and inner displacements and each slab's far face, which DFT holds as they are. r²SCAN+rVV10 in our DFT code (PAW, 480 eV, dipole correction) relaxed up to 6 Å on each side of the interface, and the same atoms of each slab alone, for up to three pairs of endings. The values are those of the pair with the highest work of separation less the cost of its two cuts, which is the potential's less what the bare slabs gain in DFT. Band edges are those of the unstrained bulk crystals in HSE06, plus any spin–orbit shift from r²SCAN in VASP, lined up by the atoms' potentials in each slab's middle, and followed to the interface along any field there.", "check_against_measurements": {"summary": "The valence offsets were compared with published measurements on 103 pairs, whatever face was measured, and the conduction offsets on 40, many of them derived from measured gaps. They were 0.91 and 0.93 eV off (root mean square). Half of the valence offsets were within 0.38 eV, but 19 missed by over 1 eV, and the worst by 3.9 eV. Sorted afterwards, those with a face that is said to be made neutral by a partly filled plane, or with a warning of a field, did no better than predicting no change, and those with a gap of over 6 eV were about 1.2 eV off. The work and the dipole are unchecked. About a fifth of the library was added after this comparison: most of its magnets, ordered alloys and semimetals, every crystal of over 24 atoms, and those with Pr, Nd or a noble gas.", "properties": {"valence offset": {"bar": "missed, with a mean error in a change of 0.92 eV, against a bar of 0.35 and 1.76 for predicting no change", "least_change_taken_as_resolved": "0.95 eV"}, "conduction offset": {"bar": "missed, with a mean error in a change of 0.70 eV, against a bar of 0.35 and 1.42 for predicting no change", "least_change_taken_as_resolved": "0.95 eV"}}}, "known_limit": "Our DFT code often warns that a k-mesh, which is shifted off Γ, lacks the crystal's symmetry. For 107 bulk crystals with that warning, the HSE06 gaps were within 0.1 eV of VASP's. Its effect on the slabs is untested.", "warnings": ["Under this face, Ga₂AsP's ordered cell has planes with unlike shares of As and P, where a random alloy's are alike. So its bare levels and the values belong to this ordering and ending, and needn't be the alloy's.", "Ga₂AsP is a small ordered cell, which stands for a crystal whose mixed atoms are usually disordered. Its gap and band edges may differ from a random one's by a few tenths of an eV.", "Nothing tests how far the two crystals would react in time, or whether this interface could be grown. Other faces, endings or oxygen contents can give very different values."], "caution": "Some of these results are doubtful; see the notes after them.", "substrate": {"formula": "AgBr", "space_group": "Fm-3m", "lattice_lengths_A": [5.74, 5.74, 5.74], "face": "(100)", "cells_in_the_ending": 1, "outer_planes_before_relaxing": "AgBr, AgBr at 2.9 Å", "on_the_relaxed_bare_face": "each element's outermost atom lies at a depth of 0.0 Å for Br and 0.4 Å for Ag", "hse06_gap_eV": 1.94, "r2scan_rvv10_gap_without_spin_orbit_coupling_eV": 1.24, "spin_orbit_coupling_included": true, "bare_ionisation_energy_eV": 6.05, "bare_electron_affinity_eV": 4.1}, "film": {"formula": "Ga2AsP", "space_group": "P-4m2", "lattice_lengths_A": [3.912, 3.912, 5.561], "face": "(100)", "cells_in_the_ending": 1, "outer_planes_before_relaxing": "GaP, GaAs at 2.0 Å", "on_the_relaxed_bare_face": "each element's outermost atom lies at a depth of 0.0 Å for P, 0.6 Å for Ga and 2.1 Å for As", "note": "The lattice lengths are the unstrained crystal's, and the bare levels the strained film's.", "hse06_gap_eV": 1.76, "r2scan_rvv10_gap_without_spin_orbit_coupling_eV": 1.45, "spin_orbit_coupling_included": true, "bare_ionisation_energy_eV": 5.42, "bare_electron_affinity_eV": 3.66}, "fit": "3 cells of Ga₂AsP(100) on 4 of AgBr(100), with [001] along [001], in 65.9 Å² and 136 atoms; the film is strained by +3.2% and −2.2% in the plane and −0.6% along its normal", "values": {"valence_offset_eV": 1.0, "conduction_offset_eV": 0.81, "work_of_separation_J_per_m2": 0.76, "shortest_distance_across_A": 2.37, "interface_dipole_eV": 0.37, "alignment": "staggered (type II), with the lower conduction edge in AgBr and the higher valence edge in Ga₂AsP"}, "standard_errors": {}, "definitions": {"valence_offset_eV": "The film's valence edge less the substrate's.", "conduction_offset_eV": "The film's conduction edge less the substrate's.", "work_of_separation_J_per_m2": "The energy to part the interface into two relaxed slabs, with the film still strained.", "shortest_distance_across_A": "The shortest distance between an atom of the substrate and one of the film.", "interface_dipole_eV": "How far joining raises the film's levels against the substrate's, from where a common vacuum level puts them."}, "search": ["the learned potential PET-MAD, with D3's dispersion, relaxed 32 placings of 2 pairs of endings, and has a work of separation of 0.71 J/m² for this one", "AgBr ends, before relaxing and in one cell of its face, in AgBr, AgBr at 2.9 Å", "Ga₂AsP ends, before relaxing and in one cell of its face, in GaP, GaAs at 2.0 Å", "Ga₂AsP's indices are on its ordered cell's axes, and its (100) is the (110) face of its parent zincblende"], "other_endings": ["in the same DFT with Ga₂AsP ending in GaAs, GaP at 2.0 Å, which ranks 0.34 J/m² behind: valence offset +0.36 eV, conduction offset +0.17 eV, dipole −0.30 eV and work of separation 0.42 J/m², with a bare ionisation energy of 5.39 eV for Ga₂AsP and Ga–Br nearest across (its joined cell's furthest atom, of Br, moved 1.37 Å; less sure, for a rearranged joined cell)"], "bonding": "shortest distance across 2.37 Å (P–Ag, the film's atom first); contacts within 1.17 times their covalent radii and 0.7 Å of both atoms' shortest: P–Ag 4.6 per nm² at 2.37–2.40 Å, Ga–Br 4.6 per nm² at 2.48–2.56 Å", "structure": {"cell_A": [[4.059, 4.059, 0.0], [-8.117, 8.117, 0.0], [0.0, 0.0, 60.48]], "symbols": "Ag Br Ag Br Ag Br Ag Br Ag Br Ag Br Ag Br Ag Br Ag Br Ag Br Ag Br Ag Br Ag Br Ag Br Ag Br Ag Br Ag Br Ag Br Ag Br Ag Br Ag Br Ag Br Ag Br Ag Br Ag Br Ag Br Ag Br Ag Br Ag Br Ag Br Ag Br Ag Br Ga As Ga P Ga As Ga P Ga As Ga P Ga As Ga P Ga As Ga P Ga As Ga P Ga As Ga P Ga As Ga P Ga As Ga P Ga As Ga P Ga As Ga P Ga As Ga P Ga As Ga P Ga As Ga P Ga As Ga P Ga As Ga P Ga As Ga P Ga As Ga P", "substrate_atoms": 64, "positions_from_the_learned_potential_A": [[-2.03, 6.1, 8.2], [-4.06, 4.08, 7.9], [-4.05, 4.07, 10.76], [-2.02, 6.1, 10.97], [-2.03, 6.09, 13.79], [-4.06, 4.06, 13.79], [0.0, 8.12, 16.66], [-2.03, 6.09, 16.66], [-2.03, 6.09, 19.53], [0.0, 8.12, 19.53], [0.0, 8.12, 22.4], [-2.03, 6.09, 22.4], [-2.96, 6.8, 24.84], [-0.37, 8.22, 25.11], [-2.05, 7.57, 29.25], [-2.26, 5.89, 27.24], [-6.09, 6.1, 8.2], [-4.06, 8.13, 7.9], [-4.05, 8.13, 10.76], [-6.08, 6.1, 10.97], [-6.09, 6.09, 13.79], [-4.06, 8.12, 13.79], [-4.06, 8.12, 16.66], [-6.09, 6.09, 16.66], [-2.03, 10.15, 19.53], [-4.06, 8.12, 19.53], [-4.06, 8.12, 22.4], [-2.03, 10.15, 22.4], [-5.85, 6.54, 25.37], [-4.22, 8.85, 26.27], [-4.36, 9.56, 28.91], [-5.66, 6.02, 28.72], [2.03, 2.05, 8.2], [-0.0, 0.02, 7.9], [0.01, 0.01, 10.76], [2.04, 2.04, 10.97], [2.03, 2.03, 13.79], [0.0, 0.0, 13.79], [0.0, 0.0, 16.66], [2.03, 2.03, 16.66], [2.03, 2.03, 19.53], [0.0, 0.0, 19.53], [0.0, 0.0, 22.4], [2.03, 2.03, 22.4], [2.12, 2.37, 25.21], [0.16, 0.26, 25.17], [1.53, 4.21, 29.46], [-0.14, 0.46, 28.66], [-2.03, 2.05, 8.2], [-0.0, 4.08, 7.9], [0.01, 4.07, 10.76], [-2.02, 2.04, 10.97], [-2.03, 2.03, 13.79], [0.0, 4.06, 13.79], [-0.0, 4.06, 16.66], [-2.03, 2.03, 16.66], [2.03, 6.09, 19.53], [-0.0, 4.06, 19.53], [-0.0, 4.06, 22.4], [2.03, 6.09, 22.4], [-2.1, 2.62, 25.19], [0.21, 4.18, 25.41], [-0.78, 3.79, 28.03], [0.82, 6.92, 28.97], [1.17, 4.7, 51.84], [3.39, 4.21, 52.58], [0.26, 1.08, 50.49], [-0.1, 3.43, 50.35], [0.88, 4.42, 48.41], [3.3, 4.13, 48.47], [0.25, 1.09, 46.5], [-0.11, 3.43, 46.49], [0.87, 4.4, 44.55], [3.28, 4.1, 44.55], [0.25, 1.09, 42.61], [-0.11, 3.43, 42.61], [0.87, 4.4, 40.66], [3.28, 4.1, 40.66], [0.25, 1.09, 38.72], [-0.11, 3.43, 38.72], [0.87, 4.4, 36.78], [3.28, 4.1, 36.78], [0.25, 1.08, 34.82], [-0.1, 3.42, 34.83], [0.86, 4.39, 32.87], [3.28, 4.08, 32.85], [0.42, 1.13, 31.04], [-0.11, 3.39, 30.94], [-1.53, 7.4, 51.84], [0.68, 6.91, 52.58], [-2.45, 3.79, 50.49], [-2.81, 6.13, 50.35], [-1.82, 7.12, 48.41], [0.59, 6.84, 48.47], [-2.45, 3.8, 46.5], [-2.82, 6.14, 46.49], [-1.84, 7.1, 44.55], [0.57, 6.81, 44.55], [-2.45, 3.8, 42.61], [-2.82, 6.14, 42.61], [-1.84, 7.1, 40.66], [0.57, 6.81, 40.66], [-2.45, 3.8, 38.72], [-2.82, 6.14, 38.72], [-1.84, 7.1, 36.78], [0.57, 6.81, 36.78], [-2.44, 3.78, 34.84], [-2.82, 6.12, 34.88], [-1.84, 7.08, 32.96], [0.57, 6.8, 32.9], [-2.4, 3.89, 31.07], [-2.77, 6.17, 31.04], [-4.24, 10.11, 51.84], [-2.02, 9.62, 52.58], [-5.15, 6.5, 50.49], [-5.52, 8.84, 50.35], [-4.53, 9.83, 48.41], [-2.11, 9.54, 48.47], [-5.16, 6.5, 46.5], [-5.52, 8.84, 46.49], [-4.54, 9.81, 44.55], [-2.13, 9.51, 44.55], [-5.16, 6.5, 42.61], [-5.52, 8.84, 42.61], [-4.54, 9.81, 40.66], [-2.13, 9.51, 40.66], [-5.16, 6.5, 38.72], [-5.52, 8.84, 38.72], [-4.54, 9.81, 36.78], [-2.13, 9.51, 36.78], [-5.16, 6.49, 34.82], [-5.52, 8.83, 34.85], [-4.53, 9.8, 32.92], [-2.14, 9.5, 32.88], [-5.03, 6.61, 31.09], [-5.42, 8.9, 30.96]], "relaxed_positions_A": [[-2.03, 6.1, 8.2], [-4.06, 4.08, 7.9], [-4.05, 4.07, 10.76], [-2.02, 6.1, 10.97], [-2.03, 6.09, 13.79], [-4.06, 4.06, 13.79], [0.0, 8.12, 16.66], [-2.03, 6.09, 16.66], [-2.03, 6.09, 19.53], [0.0, 8.12, 19.53], [0.0, 8.12, 22.4], [-2.03, 6.09, 22.4], [-2.96, 6.81, 24.83], [-0.35, 8.22, 25.1], [-2.02, 7.58, 29.24], [-2.21, 5.87, 27.21], [-6.09, 6.1, 8.2], [-4.06, 8.13, 7.9], [-4.05, 8.13, 10.76], [-6.08, 6.1, 10.97], [-6.09, 6.09, 13.79], [-4.06, 8.12, 13.79], [-4.06, 8.12, 16.66], [-6.09, 6.09, 16.66], [-2.03, 10.15, 19.53], [-4.06, 8.12, 19.53], [-4.06, 8.12, 22.4], [-2.03, 10.15, 22.4], [-5.89, 6.49, 25.43], [-4.23, 8.79, 26.24], [-4.31, 9.6, 28.94], [-5.66, 6.03, 28.66], [2.03, 2.05, 8.2], [-0.0, 0.02, 7.9], [0.01, 0.01, 10.76], [2.04, 2.04, 10.97], [2.03, 2.03, 13.79], [0.0, 0.0, 13.79], [0.0, 0.0, 16.66], [2.03, 2.03, 16.66], [2.03, 2.03, 19.53], [0.0, 0.0, 19.53], [0.0, 0.0, 22.4], [2.03, 2.03, 22.4], [2.12, 2.35, 25.25], [0.15, 0.23, 25.15], [1.54, 4.18, 29.44], [-0.14, 0.5, 28.62], [-2.03, 2.05, 8.2], [-0.0, 4.08, 7.9], [0.01, 4.07, 10.76], [-2.02, 2.04, 10.97], [-2.03, 2.03, 13.79], [0.0, 4.06, 13.79], [0.0, 4.06, 16.66], [-2.03, 2.03, 16.66], [2.03, 6.09, 19.53], [0.0, 4.06, 19.53], [0.0, 4.06, 22.4], [2.03, 6.09, 22.4], [-2.1, 2.59, 25.27], [0.23, 4.18, 25.37], [-0.77, 3.74, 28.01], [0.83, 6.92, 28.94], [1.18, 4.69, 51.83], [3.4, 4.2, 52.58], [0.26, 1.07, 50.49], [-0.1, 3.42, 50.34], [0.89, 4.41, 48.4], [3.3, 4.12, 48.46], [0.26, 1.08, 46.49], [-0.11, 3.42, 46.49], [0.87, 4.39, 44.54], [3.28, 4.09, 44.55], [0.26, 1.08, 42.6], [-0.11, 3.42, 42.6], [0.87, 4.39, 40.66], [3.28, 4.09, 40.66], [0.26, 1.08, 38.71], [-0.11, 3.42, 38.71], [0.87, 4.39, 36.77], [3.28, 4.09, 36.77], [0.26, 1.07, 34.81], [-0.1, 3.42, 34.82], [0.86, 4.39, 32.87], [3.27, 4.07, 32.84], [0.4, 1.14, 31.04], [-0.12, 3.4, 30.93], [-1.53, 7.39, 51.83], [0.69, 6.91, 52.58], [-2.44, 3.78, 50.49], [-2.81, 6.12, 50.34], [-1.82, 7.11, 48.4], [0.6, 6.83, 48.46], [-2.45, 3.79, 46.49], [-2.81, 6.13, 46.49], [-1.83, 7.09, 44.54], [0.58, 6.8, 44.55], [-2.45, 3.79, 42.6], [-2.81, 6.13, 42.6], [-1.83, 7.09, 40.66], [0.58, 6.8, 40.66], [-2.45, 3.79, 38.71], [-2.81, 6.13, 38.71], [-1.83, 7.09, 36.77], [0.58, 6.8, 36.77], [-2.44, 3.78, 34.83], [-2.82, 6.11, 34.87], [-1.85, 7.08, 32.95], [0.56, 6.79, 32.88], [-2.41, 3.89, 31.05], [-2.78, 6.18, 31.02], [-4.24, 10.1, 51.83], [-2.02, 9.61, 52.58], [-5.15, 6.49, 50.49], [-5.51, 8.83, 50.34], [-4.53, 9.82, 48.4], [-2.11, 9.53, 48.46], [-5.16, 6.5, 46.49], [-5.52, 8.83, 46.49], [-4.54, 9.8, 44.54], [-2.13, 9.5, 44.55], [-5.16, 6.5, 42.6], [-5.52, 8.83, 42.6], [-4.54, 9.8, 40.66], [-2.13, 9.5, 40.66], [-5.16, 6.5, 38.71], [-5.52, 8.83, 38.71], [-4.54, 9.8, 36.77], [-2.13, 9.5, 36.77], [-5.16, 6.49, 34.82], [-5.52, 8.83, 34.84], [-4.54, 9.79, 32.91], [-2.15, 9.49, 32.86], [-5.04, 6.6, 31.08], [-5.44, 8.89, 30.94]], "largest_force_eV_per_A": 0.054}, "notes_on_the_results": {"warnings": ["The joined cell has rearranged, moving an atom of Ag in AgBr by 2.8 Å, and another search could end elsewhere.", "The crystals have begun to react or mix, and the values include that. These atoms have lost at least half of their shortest bonds to their own crystal, and are bonded to the other: 1 Ag of AgBr (from Br to P)."]}, "run_times": ["structure search with the learned potential PET-MAD and D3 (136 atoms): 290 s on 16 vCPUs (AMD EPYC).", "r²SCAN+rVV10 potentials and edges of a bulk crystal in our DFT code, 2 runs (2 to 4 atoms): 5 to 7 s each on 16 vCPUs (AMD EPYC, Intel Xeon).", "HSE06 band edges of a bulk crystal in our DFT code, 2 runs (2 to 4 atoms): 5 to 6 s each on 16 vCPUs (AMD EPYC).", "r²SCAN+rVV10 relaxation of a slab in our DFT code, 5 runs (64 to 136 atoms): 37 to 297 s each on 16 vCPUs (AMD EPYC, Intel Xeon).", "r²SCAN+rVV10 single point of a slab in our DFT code, 5 runs (64 to 136 atoms): 43 to 214 s each on 16 vCPUs (AMD EPYC, Intel Xeon)."]}